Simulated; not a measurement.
{"formula": "FrPoF6", "space_group": "R-3m", "property": "effective masses", "method": {"name": "r²SCAN without spin–orbit coupling or phonons, as the bare bands' conductivity masses, averaged over each edge's carriers at 300 K", "program": "The DFT code and BoltzTraP2 26.3.1"}, "notes": ["A carrier's mass is the harmonic mean over directions.", "The distance to the next band is the least at one k-point, among the states within 0.1 eV of the edge.", "The masses are averaged over magnetic domains.", "The moments are held in their order, which a real crystal may have lost at 300 K. Another order, even of nearly the same energy, can halve or double a heavy mass.", "The remaining notes are on the crystal's structure and ground state.", "Nearly all the compounds of Fr and Po from which the hull is built are copies of like elements' compounds, so a missing competing phase is likelier than usual.", "r²SCAN can choose the wrong magnetic order, or give one to a crystal that really has none."], "caution": "Some of these results are doubtful; see the notes after them.", "structure": {"cell": {"a": 8.346, "c": 8.448}, "sites": [["Fr", "3a", 0, 0, 0], ["Po", "3b", 0, 0, 0.5], ["F", "18h", 0.1141, 0.8859, 0.6447]], "relaxed_in": "r²SCAN", "starting_structure": "a guess, made by putting other elements into another crystal's structure, with its cell estimated from like compounds, by learned potentials and a fit to DFT's volumes"}, "values": {"electron_mass_mₑ": 8.0, "electron_masses_by_direction_mₑ": {"in the ab plane": 7.7, "along c": 8.7}, "electron_density_of_states_mass_mₑ": 4.7, "effective_density_of_conduction_states_at_300_K_per_cm3": 2.6e+20, "distance_to_the_next_conduction_band_of_its_spin_eV": "over 5", "hole_mass_mₑ": 21, "hole_masses_by_direction_mₑ": {"in the ab plane": 21, "along c": 21}, "hole_density_of_states_mass_mₑ": 17, "effective_density_of_valence_states_at_300_K_per_cm3": 1.7e+21, "distance_to_the_next_valence_band_of_its_spin_eV": 1.93}, "ground_state": {"method": "r²SCAN", "program": "dft", "energy_above_hull_meV_per_atom": 0, "magnetic_order": "antiferromagnetic"}, "notes_on_the_results": {"notes": ["Electrons: 7.68 mₑ in the ab plane and 8.66 along c, with a harmonic mean of 7.98. Their density-of-states mass, with all bands and valleys, is 4.72 mₑ. At the edge's own wavevector, the next band of its spin lies 5.73 eV higher. Among the states within 0.1 eV of the edge, that vertical distance falls to about 5.55 eV.", "The gap of these bands, 0.64 eV, is well under HSE06's, 1.58, so their edges may be other states than the real ones, or have other shapes.", "The magnetic cell is twice as large as the crystal's primitive cell. That folds the bands, so the next band can be the same one, brought from another wavevector.", "The remaining notes are on the crystal's structure and ground state.", "Each spin is spread over several atoms or lies between them. The spin density's absolute value adds up to 1.12 μB per formula unit, and the moments within atomic spheres, without their signs, to 0.92. The state that counts as parallel spins has a net moment of 1.00 μB per formula unit.", "Where a spin is spread over several atoms, as here, the gap in r²SCAN was typically about half of HSE06's in our tests."], "on_the_method": {"known_error": "We have no test on magnets or on bands as narrow as its electrons' and holes', whose masses depend strongly on the functional, and whose real carriers often hop as small polarons."}}, "run_times": {"this_property": ["r²SCAN single point with band energies (16 atoms, 216 k-points, bands at 55 k-points, spin-polarised): 2.9 min on 4 vCPUs (Intel Xeon).", "r²SCAN single point with band energies, 3 runs (16 atoms, 216 k-points, spin-polarised): from 76 s to 1.9 min (both of those: bands at 320 k-points) on 16 vCPUs (Intel Xeon), summing to 4.9 min.", "BoltzTraP2, band interpolation and Boltzmann transport (16 atoms, 4 bands, 200 irreducible k-points): 3 s on 4 vCPUs (Intel Xeon).", "Together these used 91 vCPU-minutes."]}}